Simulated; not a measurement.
{"material": "Fm-3m GeTe(110) on Pbcm TlF(001)", "family": "junctions of semiconductors and insulators", "design": {"substrate": "TlF", "film": "GeTe Fm-3m", "fit": 1}, "method": "One abrupt interface between two stoichiometric slabs in vacuum, at 0 K, with the film strained to the substrate. Indices are on the axes of each space group's standard setting. Each crystal was relaxed beforehand in r²SCAN+rVV10 in VASP. The learned potential PET-MAD ranked its faces and endings, and with D3 chose the arrangement, and but for magnetic metals and some other magnets set the film's thinning and inner displacements and each slab's far face, which DFT holds as they are. r²SCAN+rVV10 in our DFT code (PAW, 480 eV, dipole correction) relaxed up to 6 Å on each side of the interface, and the same atoms of each slab alone, for up to three pairs of endings. The values are those of the pair with the highest work of separation less the cost of its two cuts, which is the potential's less what the bare slabs gain in DFT. Band edges are those of the unstrained bulk crystals in HSE06, plus any spin–orbit shift from r²SCAN in VASP, lined up by the atoms' potentials in each slab's middle, and followed to the interface along any field there.", "check_against_measurements": {"summary": "The valence offsets were compared with published measurements on 103 pairs, whatever face was measured, and the conduction offsets on 40, many of them derived from measured gaps. They were 0.91 and 0.93 eV off (root mean square). Half of the valence offsets were within 0.38 eV, but 19 missed by over 1 eV, and the worst by 3.9 eV. Sorted afterwards, those with a face that is said to be made neutral by a partly filled plane, or with a warning of a field, did no better than predicting no change, and those with a gap of over 6 eV were about 1.2 eV off. The work and the dipole are unchecked. About a fifth of the library was added after this comparison: most of its magnets, ordered alloys and semimetals, every crystal of over 24 atoms, and those with Pr, Nd or a noble gas.", "properties": {"valence offset": {"bar": "missed, with a mean error in a change of 0.92 eV, against a bar of 0.35 and 1.76 for predicting no change", "least_change_taken_as_resolved": "0.95 eV"}, "conduction offset": {"bar": "missed, with a mean error in a change of 0.70 eV, against a bar of 0.35 and 1.42 for predicting no change", "least_change_taken_as_resolved": "0.95 eV"}}}, "known_limit": "Our DFT code often warns that a k-mesh, which is shifted off Γ, lacks the crystal's symmetry. For 107 bulk crystals with that warning, the HSE06 gaps were within 0.1 eV of VASP's. Its effect on the slabs is untested.", "warnings": ["Spin–orbit coupling may close or invert GeTe's gap, which these edges don't allow for, so they may be out by a few tenths of an eV.", "Nothing tests how far the two crystals would react in time, or whether this interface could be grown. Other faces, endings or oxygen contents can give very different values."], "caution": "Some of these results are doubtful; see the notes after them.", "substrate": {"formula": "TlF", "space_group": "Pbcm", "lattice_lengths_A": [6.046, 5.356, 5.044], "face": "(001)", "cells_in_the_ending": 1, "outer_planes_before_relaxing": "Tl₂F₂, Tl₂F₂ at 2.5 Å", "on_the_relaxed_bare_face": "each element's outermost atom lies at a depth of 0.0 Å for Tl and 0.1 Å for F", "hse06_gap_eV": 3.49, "r2scan_rvv10_gap_without_spin_orbit_coupling_eV": 3.12, "spin_orbit_coupling_included": true, "bare_ionisation_energy_eV": 6.35, "bare_electron_affinity_eV": 2.85}, "film": {"formula": "GeTe", "space_group": "Fm-3m", "lattice_lengths_A": [5.945, 5.945, 5.945], "face": "(110)", "cells_in_the_ending": 1, "outer_planes_before_relaxing": "GeTe, GeTe at 2.1 Å", "on_the_relaxed_bare_face": "each element's outermost atom lies at a depth of 0.0 Å for Te and 0.2 Å for Ge", "note": "The lattice lengths are the unstrained crystal's, and the bare levels the strained film's.", "hse06_gap_eV": 0.28, "r2scan_rvv10_gap_without_spin_orbit_coupling_eV": 0.12, "spin_orbit_coupling_included": true, "bare_ionisation_energy_eV": 4.54, "bare_electron_affinity_eV": 4.26}, "fit": "4 cells of GeTe(110) on 3 of TlF(001), with [001] along [100], in 97.1 Å² and 184 atoms; the film is strained by +1.7% and −4.5% in the plane and +2.5% along its normal", "values": {"valence_offset_eV": 2.48, "conduction_offset_eV": -0.74, "work_of_separation_J_per_m2": 0.31, "shortest_distance_across_A": 1.9, "interface_dipole_eV": 0.67, "alignment": "straddling (type I), with the lower conduction edge in GeTe and the higher valence edge in GeTe"}, "standard_errors": {}, "definitions": {"valence_offset_eV": "The film's valence edge less the substrate's.", "conduction_offset_eV": "The film's conduction edge less the substrate's.", "work_of_separation_J_per_m2": "The energy to part the interface into two relaxed slabs, with the film still strained.", "shortest_distance_across_A": "The shortest distance between an atom of the substrate and one of the film.", "interface_dipole_eV": "How far joining raises the film's levels against the substrate's, from where a common vacuum level puts them."}, "search": ["the learned potential PET-MAD, with D3's dispersion, relaxed 32 placings, and has a work of separation of 0.30 J/m² for this one", "TlF ends, before relaxing and in one cell of its face, in Tl₂F₂, Tl₂F₂ at 2.5 Å", "GeTe ends, before relaxing and in one cell of its face, in GeTe, GeTe at 2.1 Å"], "other_endings": [], "bonding": "shortest distance across 1.90 Å (Ge–F, the film's atom first); contacts within 1.17 times their covalent radii and 0.7 Å of both atoms' shortest: Ge–F 1.0 per nm² at 1.90 Å", "structure": {"cell_A": [[0.0, 6.046, 0.0], [-16.067, 0.0, 0.0], [0.0, 0.0, 56.0]], "symbols": "Tl Tl F F Tl Tl F F Tl Tl F F Tl Tl F F Tl Tl F F Tl Tl F F Tl Tl F F Tl Tl F F Tl Tl F F Tl Tl F F Tl Tl F F Tl Tl F F Tl Tl F F Tl Tl F F Tl Tl F F Tl Tl F F Tl Tl F F Tl Tl F F Tl Tl F F Tl Tl F F Tl Tl F F Tl Tl F F Tl Tl F F Tl Tl F F Ge Te Ge Te Ge Te Ge Te Ge Te Ge Te Ge Te Ge Te Ge Te Ge Te Ge Te Ge Te Ge Te Ge Te Ge Te Ge Te Ge Te Ge Te Ge Te Ge Te Ge Te Ge Te Ge Te Ge Te Ge Te Ge Te Ge Te Ge Te Ge Te Ge Te Ge Te Ge Te Ge Te Ge Te Ge Te Ge Te Ge Te Ge Te Ge Te Ge Te Ge Te Ge Te Ge Te Ge Te", "substrate_atoms": 96, "positions_from_the_learned_potential_A": [[-8.04, 4.52, 6.72], [-10.72, 1.53, 6.71], [-10.47, 3.91, 6.83], [-7.79, 2.14, 6.83], [-8.11, 1.45, 9.28], [-5.44, 4.59, 9.29], [-5.64, 2.13, 9.22], [-8.32, 3.91, 9.23], [-7.96, 4.61, 11.84], [-10.64, 1.44, 11.84], [-10.37, 3.86, 11.84], [-7.7, 2.19, 11.84], [-8.1, 1.44, 14.36], [-5.43, 4.61, 14.36], [-5.69, 2.19, 14.36], [-8.37, 3.86, 14.36], [-7.96, 4.61, 16.88], [-10.64, 1.44, 16.88], [-10.37, 3.86, 16.88], [-7.7, 2.19, 16.88], [-8.1, 1.44, 19.41], [-5.43, 4.61, 19.41], [-5.69, 2.19, 19.41], [-8.37, 3.86, 19.41], [-8.0, 4.59, 21.93], [-10.6, 1.44, 21.92], [-10.39, 3.89, 21.97], [-7.77, 2.15, 21.98], [-8.09, 1.49, 24.59], [-5.62, 4.53, 24.51], [-5.61, 2.14, 24.33], [-8.2, 3.95, 24.52], [-2.69, 4.52, 6.72], [-5.36, 1.53, 6.71], [-5.11, 3.91, 6.83], [-2.43, 2.14, 6.83], [-2.76, 1.45, 9.28], [-0.09, 4.59, 9.29], [-0.28, 2.13, 9.22], [-2.97, 3.91, 9.23], [-2.61, 4.61, 11.84], [-5.29, 1.44, 11.84], [-5.02, 3.86, 11.84], [-2.34, 2.19, 11.84], [-2.75, 1.44, 14.36], [-0.07, 4.61, 14.36], [-0.34, 2.19, 14.36], [-3.01, 3.86, 14.36], [-2.61, 4.61, 16.88], [-5.29, 1.44, 16.88], [-5.02, 3.86, 16.88], [-2.34, 2.19, 16.88], [-2.75, 1.44, 19.41], [-0.07, 4.61, 19.41], [-0.34, 2.19, 19.41], [-3.01, 3.86, 19.41], [-2.64, 4.55, 21.87], [-5.35, 1.4, 21.93], [-5.02, 3.85, 21.92], [-2.44, 2.17, 21.95], [-2.93, 1.35, 24.54], [-15.93, 4.55, 24.66], [-0.6, 2.28, 24.43], [-3.38, 3.66, 25.95], [-13.4, 4.52, 6.72], [-0.01, 1.53, 6.71], [-15.82, 3.91, 6.83], [-13.14, 2.14, 6.83], [-13.47, 1.45, 9.28], [-10.8, 4.59, 9.29], [-11.0, 2.13, 9.22], [-13.68, 3.91, 9.23], [-13.32, 4.61, 11.84], [-16.0, 1.44, 11.84], [-15.73, 3.86, 11.84], [-13.05, 2.19, 11.84], [-13.46, 1.44, 14.36], [-10.78, 4.61, 14.36], [-11.05, 2.19, 14.36], [-13.73, 3.86, 14.36], [-13.32, 4.61, 16.88], [-16.0, 1.44, 16.88], [-15.73, 3.86, 16.88], [-13.05, 2.19, 16.88], [-13.46, 1.44, 19.41], [-10.78, 4.61, 19.41], [-11.05, 2.19, 19.41], [-13.73, 3.86, 19.41], [-13.3, 4.6, 21.96], [-16.04, 1.52, 22.09], [-15.79, 3.97, 22.04], [-13.06, 2.17, 21.91], [-13.26, 1.4, 24.41], [-10.71, 4.55, 24.59], [-10.9, 2.14, 24.41], [-13.63, 3.81, 24.42], [-6.1, 3.73, 49.03], [-6.1, 0.44, 49.29], [-8.11, 0.62, 47.36], [-8.11, 3.49, 47.15], [-6.1, 3.8, 44.74], [-6.1, 0.48, 44.81], [-8.11, 0.55, 42.74], [-8.11, 3.57, 42.74], [-6.11, 3.57, 40.59], [-6.11, 0.55, 40.59], [-8.11, 0.55, 38.43], [-8.11, 3.57, 38.43], [-6.11, 3.57, 36.28], [-6.11, 0.55, 36.28], [-8.11, 0.55, 34.12], [-8.11, 3.57, 34.12], [-6.11, 3.36, 32.11], [-6.11, 0.63, 32.04], [-8.11, 0.54, 29.59], [-8.14, 3.65, 29.7], [-6.16, 3.76, 27.78], [-6.11, 0.5, 27.61], [-10.12, 3.73, 49.03], [-10.12, 0.44, 49.29], [-12.13, 0.62, 47.36], [-12.12, 3.49, 47.15], [-10.12, 3.8, 44.74], [-10.12, 0.48, 44.81], [-12.13, 0.55, 42.74], [-12.13, 3.57, 42.74], [-10.12, 3.57, 40.59], [-10.12, 0.55, 40.59], [-12.13, 0.55, 38.43], [-12.13, 3.57, 38.43], [-10.12, 3.57, 36.28], [-10.12, 0.55, 36.28], [-12.13, 0.55, 34.12], [-12.13, 3.57, 34.12], [-10.16, 3.38, 32.13], [-10.11, 0.63, 32.04], [-12.13, 0.47, 29.63], [-12.13, 3.65, 29.71], [-10.14, 3.41, 27.81], [-10.13, 0.69, 27.66], [-14.13, 3.73, 49.03], [-14.14, 0.44, 49.29], [-0.08, 0.62, 47.36], [-0.07, 3.49, 47.15], [-14.13, 3.8, 44.74], [-14.14, 0.48, 44.81], [-0.08, 0.55, 42.74], [-0.08, 3.57, 42.74], [-14.14, 3.57, 40.59], [-14.14, 0.55, 40.59], [-0.08, 0.55, 38.43], [-0.08, 3.57, 38.43], [-14.14, 3.57, 36.28], [-14.14, 0.55, 36.28], [-0.08, 0.55, 34.12], [-0.08, 3.57, 34.12], [-14.24, 3.77, 32.02], [-14.13, 0.51, 32.05], [-0.08, 0.43, 29.66], [-0.03, 3.58, 29.85], [-14.21, 3.4, 27.88], [-14.15, 0.65, 27.71], [-2.08, 3.73, 49.03], [-2.09, 0.44, 49.29], [-4.09, 0.62, 47.36], [-4.09, 3.49, 47.15], [-2.08, 3.8, 44.74], [-2.09, 0.48, 44.81], [-4.1, 0.55, 42.74], [-4.1, 3.57, 42.74], [-2.09, 3.57, 40.59], [-2.09, 0.55, 40.59], [-4.1, 0.55, 38.43], [-4.1, 3.57, 38.43], [-2.09, 3.57, 36.28], [-2.09, 0.55, 36.28], [-4.1, 0.55, 34.12], [-4.1, 3.57, 34.12], [-2.09, 3.79, 32.1], [-2.1, 0.49, 32.04], [-4.09, 0.65, 29.53], [-4.09, 3.51, 29.55], [-2.2, 3.74, 27.44], [-2.05, 0.47, 27.66]], "relaxed_positions_A": [[-8.04, 4.52, 6.72], [-10.72, 1.53, 6.71], [-10.47, 3.91, 6.83], [-7.79, 2.14, 6.83], [-8.11, 1.45, 9.28], [-5.44, 4.59, 9.29], [-5.64, 2.13, 9.22], [-8.32, 3.91, 9.23], [-7.96, 4.61, 11.84], [-10.64, 1.44, 11.84], [-10.37, 3.86, 11.84], [-7.7, 2.19, 11.84], [-8.1, 1.44, 14.36], [-5.43, 4.61, 14.36], [-5.69, 2.19, 14.36], [-8.37, 3.86, 14.36], [-7.96, 4.61, 16.88], [-10.64, 1.44, 16.88], [-10.37, 3.86, 16.88], [-7.7, 2.19, 16.88], [-8.1, 1.44, 19.41], [-5.43, 4.61, 19.41], [-5.69, 2.19, 19.41], [-8.37, 3.86, 19.41], [-8.0, 4.6, 21.93], [-10.59, 1.44, 21.92], [-10.38, 3.88, 21.97], [-7.76, 2.18, 21.97], [-8.08, 1.49, 24.58], [-5.63, 4.54, 24.51], [-5.62, 2.17, 24.32], [-8.2, 3.93, 24.5], [-2.69, 4.52, 6.72], [-5.36, 1.53, 6.71], [-5.11, 3.91, 6.83], [-2.43, 2.14, 6.83], [-2.76, 1.45, 9.28], [-0.09, 4.59, 9.29], [-0.28, 2.13, 9.22], [-2.97, 3.91, 9.23], [-2.61, 4.61, 11.84], [-5.29, 1.44, 11.84], [-5.02, 3.86, 11.84], [-2.34, 2.19, 11.84], [-2.75, 1.44, 14.36], [-0.07, 4.61, 14.36], [-0.34, 2.19, 14.36], [-3.01, 3.86, 14.36], [-2.61, 4.61, 16.88], [-5.29, 1.44, 16.88], [-5.02, 3.86, 16.88], [-2.34, 2.19, 16.88], [-2.75, 1.44, 19.41], [-0.07, 4.61, 19.41], [-0.34, 2.19, 19.41], [-3.01, 3.86, 19.41], [-2.64, 4.54, 21.88], [-5.35, 1.4, 21.92], [-5.02, 3.83, 21.91], [-2.43, 2.17, 21.93], [-2.95, 1.35, 24.54], [-15.94, 4.55, 24.66], [-0.64, 2.29, 24.41], [-3.38, 3.65, 25.95], [-13.4, 4.52, 6.72], [-0.01, 1.53, 6.71], [-15.82, 3.91, 6.83], [-13.14, 2.14, 6.83], [-13.47, 1.45, 9.28], [-10.8, 4.59, 9.29], [-11.0, 2.13, 9.22], [-13.68, 3.91, 9.23], [-13.32, 4.61, 11.84], [-16.0, 1.44, 11.84], [-15.73, 3.86, 11.84], [-13.05, 2.19, 11.84], [-13.46, 1.44, 14.36], [-10.78, 4.61, 14.36], [-11.05, 2.19, 14.36], [-13.73, 3.86, 14.36], [-13.32, 4.61, 16.88], [-16.0, 1.44, 16.88], [-15.73, 3.86, 16.88], [-13.05, 2.19, 16.88], [-13.46, 1.44, 19.41], [-10.78, 4.61, 19.41], [-11.05, 2.19, 19.41], [-13.73, 3.86, 19.41], [-13.3, 4.6, 21.95], [-16.04, 1.52, 22.09], [-15.78, 3.95, 22.05], [-13.03, 2.19, 21.89], [-13.26, 1.4, 24.38], [-10.71, 4.54, 24.58], [-10.92, 2.15, 24.39], [-13.65, 3.78, 24.4], [-6.09, 3.76, 48.98], [-6.1, 0.46, 49.24], [-8.1, 0.65, 47.31], [-8.1, 3.51, 47.1], [-6.09, 3.82, 44.69], [-6.1, 0.5, 44.76], [-8.11, 0.57, 42.69], [-8.11, 3.6, 42.69], [-6.1, 3.6, 40.54], [-6.1, 0.57, 40.54], [-8.11, 0.57, 38.38], [-8.11, 3.6, 38.38], [-6.1, 3.6, 36.23], [-6.1, 0.57, 36.23], [-8.11, 0.57, 34.07], [-8.11, 3.6, 34.07], [-6.12, 3.36, 32.09], [-6.1, 0.61, 31.99], [-8.11, 0.52, 29.57], [-8.12, 3.64, 29.71], [-6.16, 3.79, 27.77], [-6.1, 0.52, 27.59], [-10.11, 3.76, 48.98], [-10.11, 0.46, 49.24], [-12.12, 0.65, 47.31], [-12.11, 3.51, 47.1], [-10.11, 3.82, 44.69], [-10.11, 0.5, 44.76], [-12.12, 0.57, 42.69], [-12.12, 3.6, 42.69], [-10.11, 3.6, 40.54], [-10.11, 0.57, 40.54], [-12.12, 0.57, 38.38], [-12.12, 3.6, 38.38], [-10.11, 3.6, 36.23], [-10.11, 0.57, 36.23], [-12.12, 0.57, 34.07], [-12.12, 3.6, 34.07], [-10.15, 3.37, 32.11], [-10.1, 0.61, 31.99], [-12.13, 0.44, 29.59], [-12.1, 3.62, 29.69], [-10.11, 3.36, 27.81], [-10.12, 0.64, 27.64], [-14.12, 3.76, 48.98], [-14.13, 0.46, 49.24], [-0.07, 0.65, 47.31], [-0.06, 3.51, 47.1], [-14.13, 3.82, 44.69], [-14.13, 0.5, 44.76], [-0.07, 0.57, 42.69], [-0.07, 3.6, 42.69], [-14.13, 3.6, 40.54], [-14.13, 0.57, 40.54], [-0.07, 0.57, 38.38], [-0.07, 3.6, 38.38], [-14.13, 3.6, 36.23], [-14.13, 0.57, 36.23], [-0.07, 0.57, 34.07], [-0.07, 3.6, 34.07], [-14.24, 3.79, 31.99], [-14.12, 0.55, 32.01], [-0.09, 0.42, 29.62], [-0.04, 3.58, 29.84], [-14.19, 3.35, 27.89], [-14.15, 0.6, 27.68], [-2.07, 3.76, 48.98], [-2.08, 0.46, 49.24], [-4.08, 0.65, 47.31], [-4.08, 3.51, 47.1], [-2.08, 3.82, 44.69], [-2.08, 0.5, 44.76], [-4.09, 0.57, 42.69], [-4.09, 3.6, 42.69], [-2.08, 3.6, 40.54], [-2.08, 0.57, 40.54], [-4.09, 0.57, 38.38], [-4.09, 3.6, 38.38], [-2.08, 3.6, 36.23], [-2.08, 0.57, 36.23], [-4.09, 0.57, 34.07], [-4.09, 3.6, 34.07], [-2.09, 3.82, 32.09], [-2.09, 0.52, 31.99], [-4.09, 0.68, 29.51], [-4.08, 3.54, 29.54], [-2.2, 3.72, 27.44], [-2.05, 0.48, 27.63]], "largest_force_eV_per_A": 0.026}, "notes_on_the_results": {"warnings": ["The joined cell has rearranged, moving an atom of F in TlF by 1.6 Å, and another search could end elsewhere."]}, "run_times": ["structure search with the learned potential PET-MAD and D3 (184 atoms): 197 s on 16 vCPUs (AMD EPYC).", "r²SCAN+rVV10 potentials and edges of a bulk crystal in our DFT code, 2 runs (2 to 8 atoms): 3 to 4 s each on 16 vCPUs (AMD EPYC).", "HSE06 band edges of a bulk crystal in our DFT code, 2 runs (2 to 8 atoms): 5 to 8 s each on 16 vCPUs (AMD EPYC).", "r²SCAN+rVV10 relaxation of a slab in our DFT code, 3 runs (88 to 184 atoms): 131 to 1,060 s each on 16 vCPUs (Intel Xeon).", "r²SCAN+rVV10 single point of a slab in our DFT code, 3 runs (88 to 184 atoms): 110 to 259 s each on 16 vCPUs (AMD EPYC, Intel Xeon)."]}